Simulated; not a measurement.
{"material": "amorphous Si₇₂Mg₂₈ oxide", "family": "silicate, aluminate and oxynitride glasses", "design": {"Al": 0, "Mg": 28, "Sr": 0, "La": 0, "Y": 0, "Sc": 0, "Ta": 0, "Ti": 0, "nitrogen": 0}, "nominal_atomic_percent": {"Si": 26.47, "Mg": 10.29, "O": 63.23}, "method": "One small cell of this glass, which a learned potential quenched from the melt. r²SCAN in the DFT code relaxed the atoms without spin, in a cell whose volume the potential had set, and HSE06 was run on the result. A gap lies between a cell's highest filled and lowest empty levels at Γ, so tail and defect states count. The formation energy is from the elements' crystals and O₂ and N₂ molecules, with no correction. The quench is many orders of magnitude faster than any real melt's, and the glass has no hydrogen or pores, so a deposited film may be denser or lighter. This composition may crystallise or unmix when it is really melted.", "check_against_measurements": "None of these values has been checked against measurements.", "atoms_in_the_cell": {"Mg": 8, "O": 50, "Si": 21}, "shows_crystalline_order": false, "formation_energy_ev_per_atom": -2.92, "r2scan_gap_ev": 4.676, "hse06_gap_ev": 5.802, "relaxation": {"converged": true, "steps": 8, "energy_change_ev": -0.104, "largest_force_left_ev_per_angstrom": 0.024}, "structure_from_the_learned_potential": {"cubic_cell_side_angstrom": 10.353, "positions_angstrom": {"Mg": [[2.038, 8.389, 5.963], [0.236, 1.142, 0.095], [7.218, 7.055, 3.171], [4.823, 8.922, 4.121], [3.135, 9.512, 10.116], [5.101, 7.637, 0.974], [10.272, 6.337, 2.792], [5.721, 4.503, 0.824]], "O": [[5.257, 10.132, 7.416], [1.044, 1.676, 5.989], [9.485, 5.493, 1.31], [0.435, 5.023, 8.655], [5.609, 7.456, 7.257], [5.054, 2.579, 3.032], [4.62, 3.285, 10.248], [8.554, 6.265, 9.279], [7.494, 4.057, 10.203], [1.361, 9.993, 9.561], [2.037, 6.534, 6.243], [7.199, 1.404, 9.398], [4.402, 5.85, 1.48], [2.133, 5.342, 0.231], [4.472, 5.439, 6.031], [3.199, 1.562, 1.294], [6.95, 6.199, 1.179], [8.954, 3.923, 5.467], [2.958, 4.806, 8.078], [2.011, 2.906, 9.646], [3.58, 1.773, 6.591], [8.809, 6.259, 4.133], [7.737, 3.152, 7.628], [2.391, 3.928, 5.66], [10.24, 0.461, 1.869], [0.254, 7.734, 8.621], [9.567, 2.538, 9.63], [2.877, 8.501, 4.12], [8.849, 1.287, 6.094], [0.163, 9.716, 6.984], [6.01, 8.715, 2.45], [4.782, 8.527, 9.572], [9.338, 10.117, 9.285], [7.178, 9.087, 8.588], [2.787, 9.614, 7.206], [7.079, 0.921, 2.89], [2.831, 3.91, 2.381], [2.688, 1.889, 3.994], [0.008, 10.091, 4.499], [3.699, 0.938, 9.133], [3.164, 8.5, 1.469], [8.513, 9.022, 2.941], [2.023, 6.372, 2.62], [5.159, 0.363, 4.549], [0.63, 8.347, 2.692], [9.445, 6.274, 6.746], [7.048, 5.564, 6.034], [5.814, 7.295, 4.603], [6.771, 2.478, 5.092], [7.455, 9.823, 0.689]], "Si": [[9.861, 6.313, 8.309], [5.998, 1.564, 3.976], [2.453, 2.334, 5.553], [2.918, 5.245, 6.491], [7.747, 10.244, 9.534], [1.861, 4.507, 9.218], [7.218, 9.801, 2.258], [10.046, 9.707, 2.954], [8.604, 5.52, 5.576], [5.638, 8.751, 8.203], [10.259, 0.56, 5.889], [5.708, 6.457, 5.979], [3.455, 2.442, 2.682], [0.267, 9.347, 8.59], [2.898, 5.34, 1.648], [8.229, 5.53, 0.348], [2.271, 8.032, 2.711], [8.044, 2.712, 6.089], [3.789, 0.454, 7.504], [8.074, 2.8, 9.204], [3.462, 2.24, 10.127]]}}, "structure_relaxed_by_dft": {"cubic_cell_side_angstrom": 10.353, "positions_angstrom": {"Mg": [[2.081, 8.391, 5.984], [0.202, 1.136, 0.102], [7.233, 7.045, 3.155], [4.825, 8.898, 4.11], [3.079, 9.517, 10.072], [5.016, 7.72, 0.973], [10.314, 6.225, 2.852], [5.768, 4.565, 0.758]], "O": [[5.259, 10.21, 7.455], [1.039, 1.66, 5.953], [9.609, 5.36, 1.34], [0.486, 5.048, 8.683], [5.472, 7.536, 7.171], [5.067, 2.55, 3.053], [4.644, 3.317, 10.264], [8.614, 6.232, 9.351], [7.549, 4.019, 10.229], [1.314, 10.024, 9.557], [2.03, 6.533, 6.208], [7.191, 1.385, 9.369], [4.468, 5.901, 1.489], [2.24, 5.425, 0.199], [4.458, 5.432, 5.976], [3.212, 1.574, 1.293], [7.075, 6.117, 1.253], [8.91, 3.935, 5.477], [2.988, 4.824, 8.045], [2.046, 2.968, 9.678], [3.56, 1.802, 6.572], [8.823, 6.254, 4.174], [7.716, 3.17, 7.638], [2.348, 3.942, 5.633], [10.242, 0.414, 1.861], [0.264, 7.748, 8.624], [9.574, 2.5, 9.569], [2.874, 8.506, 4.119], [8.836, 1.301, 6.131], [0.15, 9.725, 6.982], [5.988, 8.707, 2.438], [4.735, 8.539, 9.545], [9.295, 10.1, 9.283], [7.142, 9.035, 8.573], [2.804, 9.625, 7.236], [7.078, 0.883, 2.92], [2.898, 3.933, 2.345], [2.684, 1.906, 3.968], [10.293, 10.091, 4.49], [3.668, 0.972, 9.14], [3.116, 8.52, 1.456], [8.487, 8.977, 2.895], [2.06, 6.361, 2.627], [5.138, 0.331, 4.563], [0.605, 8.299, 2.726], [9.459, 6.242, 6.792], [7.052, 5.628, 6.111], [5.816, 7.264, 4.562], [6.756, 2.445, 5.113], [7.393, 9.812, 0.668]], "Si": [[9.887, 6.31, 8.346], [5.988, 1.525, 4.001], [2.436, 2.343, 5.524], [2.912, 5.248, 6.459], [7.706, 10.218, 9.508], [1.921, 4.553, 9.222], [7.195, 9.784, 2.239], [10.015, 9.667, 2.945], [8.591, 5.533, 5.62], [5.59, 8.787, 8.178], [10.235, 0.56, 5.884], [5.686, 6.468, 5.958], [3.481, 2.457, 2.675], [0.223, 9.363, 8.587], [2.962, 5.373, 1.634], [8.338, 5.453, 0.411], [2.25, 8.031, 2.717], [8.019, 2.716, 6.106], [3.775, 0.499, 7.505], [8.076, 2.772, 9.193], [3.48, 2.278, 10.139]]}}, "run_times": ["a learned potential's quench at 7 K/ps in LAMMPS, 4 melts to a run, 4 runs (400 atoms): 3,998 to 4,790 s each on 4 vCPUs (AMD EPYC).", "a learned potential's quench of 6 small cells in LAMMPS (79 atoms): 250 s on 4 vCPUs (AMD EPYC).", "r²SCAN relaxation, 6 runs (79 to 81 atoms): 26 to 61 s each on 16 vCPUs (AMD EPYC, Intel Xeon).", "r²SCAN single point, 6 runs (79 to 81 atoms): 5 to 13 s each on 16 vCPUs (AMD EPYC, Intel Xeon).", "HSE06 single point, 6 runs (79 to 81 atoms): 13 to 28 s each on 16 vCPUs (AMD EPYC, Intel Xeon)."]}